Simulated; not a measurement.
{"series": "Adsorption of the methylaluminium chlorides on α-cristobalite SiO₂(101) with 2.4 OSiMe₃ and 2.4 OH per nm²", "what_changes": "the number of Cl", "about": "These values are gathered from the members' own records, and the series may have further members that aren't given here. A pair of members is compared in the methods that have both. The methods disagree on it if two put it in opposite orders, each by more than any stated margin, and it's otherwise too close to tell if one is within that margin. Signs are counted likewise. A percentage is null where the mean size is within the margin. Agreement between methods doesn't show that they're right.", "quantities": [{"quantity": "adsorption energy, in eV", "methods_and_checks": ["Plane-wave PAW DFT, with one adsorbate in a periodic slab's cell. A learned potential proposed the poses, r²SCAN+rVV10 relaxed the best, and the other functionals took its lowest structure, which they relaxed again on metals and left as it was elsewhere, so another form may be lower in them. Each value is for the lowest structure found in which the adsorbate stays whole, counted from the clean slab and the free adsorbate, and is negative for binding. A member that reacted in every start, or in effect in its lowest structure, is missing. Reactions weren't searched for and no barrier was calculated, so a member with no remark on a lower product may be only metastable too. Members can also differ in their cell, as each one's coverage shows, and unlike surfaces in their slab's thickness and in how fully they're ended."], "members": [{"member": "AlMe3", "note": "0.6 per nm²; Al bonded to the surface's O at 2.01 Å, reaching below the outermost atoms; counted from the monomer, though its vapour can be largely dimers; its class is unchecked against measurements; its own record has a doubt", "r²SCAN+rVV10": -0.98, "rev-vdW-DF2": -0.76, "RPBE-D3": -0.66, "HSE06-D3": -0.97, "ωB97M-V": -1.05}, {"member": "AlMe2Cl", "note": "0.6 per nm²; Al bonded to the surface's O at 1.96 Å, reaching below the outermost atoms; counted from the monomer, though its vapour can be largely dimers; its class is unchecked against measurements; its own record has a doubt", "r²SCAN+rVV10": -1.22, "rev-vdW-DF2": -0.99, "RPBE-D3": -0.86, "HSE06-D3": -1.22, "ωB97M-V": -1.3}, {"member": "AlMeCl2", "note": "0.6 per nm²; Al bonded to the surface's O at 1.92 Å, hydrogen-bonded, reaching below the outermost atoms; counted from the monomer, though its vapour can be largely dimers; its class is unchecked against measurements; its own record has a doubt", "r²SCAN+rVV10": -1.42, "rev-vdW-DF2": -1.19, "RPBE-D3": -1.04, "HSE06-D3": -1.46, "ωB97M-V": -1.5}, {"member": "AlCl3", "note": "0.6 per nm²; Al bonded to the surface's O at 1.89 Å, hydrogen-bonded, reaching below the outermost atoms; counted from the monomer, though its vapour can be largely dimers; its class is unchecked against measurements; its own record has a doubt", "r²SCAN+rVV10": -1.59, "rev-vdW-DF2": -1.35, "RPBE-D3": -1.19, "HSE06-D3": -1.65, "ωB97M-V": -1.68}], "agreement": {"margin": 0.05, "all methods": {"on_each_member's_sign": {"agree": 4, "disagree": 0}, "on_each_pair's_order": {"agree": 6, "disagree": 0}}, "rev-vdW-DF2 against r²SCAN+rVV10": {"on_each_member's_sign": {"agree": 4, "disagree": 0}, "on_each_pair's_order": {"agree": 6, "disagree": 0}, "mean_difference": 0.23, "mean_absolute_difference_as_percent_of_the_mean_size": 17.7, "mean_absolute_difference_in_changes_between_members_as_percent_of_their_mean_size": 3.0}, "RPBE-D3 against r²SCAN+rVV10": {"on_each_member's_sign": {"agree": 4, "disagree": 0}, "on_each_pair's_order": {"agree": 6, "disagree": 0}, "mean_difference": 0.365, "mean_absolute_difference_as_percent_of_the_mean_size": 28.0, "mean_absolute_difference_in_changes_between_members_as_percent_of_their_mean_size": 12.8}, "HSE06-D3 against r²SCAN+rVV10": {"on_each_member's_sign": {"agree": 4, "disagree": 0}, "on_each_pair's_order": {"agree": 6, "disagree": 0}, "mean_difference": -0.0225, "mean_absolute_difference_as_percent_of_the_mean_size": 2.1, "mean_absolute_difference_in_changes_between_members_as_percent_of_their_mean_size": 12.3}, "ωB97M-V against r²SCAN+rVV10": {"on_each_member's_sign": {"agree": 4, "disagree": 0}, "on_each_pair's_order": {"agree": 6, "disagree": 0}, "mean_difference": -0.08, "mean_absolute_difference_as_percent_of_the_mean_size": 6.1, "mean_absolute_difference_in_changes_between_members_as_percent_of_their_mean_size": 3.0}}}]}